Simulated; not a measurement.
{"subject": "Diffusion of N as an interstitial along the coincidence interface of tetragonal WSi2(110) with Ta-terminated WC-type TaN(0001)", "series": ["Interstitials diffusing along the coincidence interface of tetragonal WSi2(110) with Ta-terminated WC-type TaN(0001), in which the moving element changes", "Diffusion of N as an interstitial along interfaces of WSi2 (C11b), in which the liner or cap changes"], "method": "Plane-wave PAW r²SCAN, at a cutoff of 510 eV, with no spin–orbit coupling, zero-point energy, tunnelling or entropy. The periodic cell has 135 sites and one defect, 9.0 Å from its images. Its size is fixed, as are the atoms at its second interface, 13.7 Å away through the WSi2 and 11.0 Å on the other side. The perfect crystal's cell has 81 sites, and meshes that are about as dense. The perfect crystal's lowest form was also relaxed in r²SCAN in a cell of 432 sites. That changes its lowest energy by -0.07 eV in r²SCAN, -0.06 eV in PBEsol and -0.06 eV in RPBE, and the segregation energies count from there. The perfect crystal's barriers are still the smaller cell's. A learned potential proposed the defect's forms and the hops between them, some of several atoms at once, from 4.5 Å into the WSi2, where heights are negative, to 1.0 Å beyond the interface. The guest wasn't tried on the sites of the TaN or inside that, where it may lie lower. An optimiser of ours then relaxed on r²SCAN's forces the forms that might be lowest, and the forms and saddles of the lowest routes, aiming at 0.03 eV/Å, on 6 k-points and with a Gaussian smearing of 0.25 eV. Those runs had no spin. Hops in which atoms pass from site to site in a ring round the cell, or that take an antisite about half its width from the rest of the defect, were left out. Each relaxed hop was traced from end to end, in steps that move no atom by more than about 1 Å, so a short one may have no points but its ends and its top. No frequencies were calculated. Each energy is a single point on 34 k-points, with a search for lower electronic states, extrapolated from a smearing of 0.15 eV. There the program solves a few k-points and interpolates to the rest, and the search's trials take a coarser mesh. The other methods are such single points on r²SCAN's deciding structures, on 34 k-points, scaled to their own volume of WSi2: PBEsol (480 eV, lengths × 0.9988) and RPBE (480 eV, lengths × 1.011). Lengths, charges and moments are r²SCAN's. A route is a chain of hops that carries N on without end, at least partly along the named direction, and its migration barrier is its highest point over that defect's lowest form. Each migration barrier counts from the lowest state in its own cell, so where the interface binds the mover it can have a higher one than the crystal and still carry more.", "known_errors": "In random cases without a gap, a second search, twice as hard and on another potential, changed the easiest direction's value by 0.03 eV on average (2% of the mean value), and by over 0.1 eV in 4 of 32, and the other direction's by 0.02 eV on average (1% of the mean value), and by over 0.1 eV in 3 of 32. In tests, mostly of metals' grain boundaries, a new search in a cell of about twice the area changed the easiest direction's value by 0.15 eV on average (8% of the mean value), and by over 0.1 eV in 7 of 12, and the other direction's by 0.13 eV on average (6% of the mean value), and by over 0.1 eV in 3 of 11. One ordered boundary or interface at 0 K isn't a real one, which is more disordered and has many routes. In MoSi2 and WSi2 a defect's energy can converge slowly with the cell's size. So a weak binding's sign may differ at a lower coverage. ", "lab_check": "This sort missed its lab check, of activation energies along wires' interfaces. Differences between liners or caps were off by 0.39 eV, or 128% of their measured size. Real liners and caps are often amorphous, and ours are crystals.", "clean_interface": {"method": "r²SCAN", "surface_cells_of_wire_and_partner": [4, 9], "angle_between_their_shortest_lattice_vectors_deg": 0.2, "wire_strain_percent": 0, "partner_principal_strains_percent": [3.1, 2.3], "wire_thickness_A": 13.7, "partner_thickness_A": 11.0, "wire_atoms_in_a_full_layer": 12, "wire_atoms_added_at_the_interface": 0, "wires_outer_layers": [{"atoms": 12, "spacing_from_the_partners_first_layer_A": 2.37}], "pairs_across_the_interface": {"Si-N": {"shortest_A": 3.71}, "Si-Ta": {"shortest_A": 2.53, "within_3.37_A": {"pairs_per_nm2": 26.8, "mean_A": 2.85}}, "W-N": {"shortest_A": 3.86}, "W-Ta": {"shortest_A": 2.58, "within_3.98_A": {"pairs_per_nm2": 24.0, "mean_A": 3.27}}}, "work_of_separation_J_m2": 4.76, "work_of_parting_one_layer_within_the_wire_J_m2": 4.04, "found_by": "learned potentials' searches over translations and the number of the wire's formula units, with the lowest forms relaxed in r²SCAN. The orientation and termination were chosen, and the interface was kept sharp."}, "in_the_perfect_crystal": [{"defect": "N as an interstitial", "searched": {"PET-MAD": {"starts": 34, "forms": 4, "paths": 74}, "r²SCAN": {"forms": 3, "paths": 3}}, "forms": [{"form": "A", "N": {"neighbours_A": {"Si": [1.76, 1.76], "W": [2.04, 2.04]}, "next_atom_beyond_those_A": 2.51, "Voronoi_volume_A3": 8.5, "Bader_charge_e": -2.2}, "over_the_lowest_form_eV": {"r²SCAN": 0.0}}, {"form": "B", "N": {"neighbours_A": {"Si": [1.72, 1.72], "W": [1.98]}, "next_atom_beyond_those_A": 2.37, "Voronoi_volume_A3": 9.6, "Bader_charge_e": -2.15}, "over_the_lowest_form_eV": {"r²SCAN": 0.58}}, {"form": "C", "N": {"neighbours_A": {"Si": [1.73, 1.73], "W": [2.02, 2.03]}, "next_atom_beyond_those_A": 2.78, "Voronoi_volume_A3": 9.3, "Bader_charge_e": -2.15}, "over_the_lowest_form_eV": {"r²SCAN": 0.6}}], "main_hops": [{"hop": 1, "between_forms": ["B", "C"], "atoms_that_move_A": [["N", 0.56]], "N_at_the_top": {"neighbours_A": {"Si": [1.72, 1.72], "W": [1.98, 2.17]}, "next_atom_beyond_those_A": 2.71, "Voronoi_volume_A3": 9.6, "Bader_charge_e": -2.14}, "top_over_its_two_ends_eV": {"r²SCAN": [0.06, 0.04]}, "top_over_the_lowest_form_eV": {"r²SCAN": 0.64}}, {"hop": 2, "between_forms": ["B", "B"], "atoms_that_move_A": [["N", 0.85]], "N_at_the_top": {"neighbours_A": {"Si": [1.72, 1.72], "W": [1.98, 2.18]}, "next_atom_beyond_those_A": 2.69, "Voronoi_volume_A3": 9.6, "Bader_charge_e": -2.14}, "top_over_its_two_ends_eV": {"r²SCAN": [0.06, 0.06]}, "top_over_the_lowest_form_eV": {"r²SCAN": 0.64}}, {"hop": 3, "between_forms": ["C", "A"], "atoms_that_move_A": [["N", 1.19]], "N_at_the_top": {"neighbours_A": {"Si": [1.74, 1.96], "W": [1.97, 1.97]}, "next_atom_beyond_those_A": 2.37, "Voronoi_volume_A3": 8.9, "Bader_charge_e": -2.04}, "top_over_its_two_ends_eV": {"r²SCAN": [0.28, 0.89]}, "top_over_the_lowest_form_eV": {"r²SCAN": 0.89}}], "lowest_route_in_any_direction": {"hops_in_a_repeat": 5, "repeat_A": 3.21, "highest_hop": 3, "migration_barrier_eV": {"r²SCAN": 0.89, "PBEsol": 0.86, "RPBE": 0.81}}}], "at_the_interface": [{"defect": "N as an interstitial", "searched": {"PET-MAD": {"starts": 211, "forms": 66, "paths": 179}, "r²SCAN": {"forms": 15, "paths": 15, "further_tops_looked_at": 18}}, "forms": [{"form": "A", "N": {"height_A": 0.31, "neighbours_A": {"Ta": [2.05, 2.07, 2.08], "Si": [2.05], "W": [2.11]}, "next_atom_beyond_those_A": 2.76, "Voronoi_volume_A3": 10.2, "Bader_charge_e": -1.76}, "over_the_lowest_form_eV": {"r²SCAN": 0.0}}, {"form": "B", "N": {"height_A": 0.12, "neighbours_A": {"Si": [1.77], "Ta": [2.05, 2.07, 2.14], "W": [2.2]}, "next_atom_beyond_those_A": 2.56, "Voronoi_volume_A3": 9.3, "Bader_charge_e": -1.96}, "over_the_lowest_form_eV": {"r²SCAN": 0.38}}, {"form": "C", "N": {"height_A": 0.54, "neighbours_A": {"Ta": [1.98, 2.01, 2.01], "W": [2.04]}, "next_atom_beyond_those_A": 2.62, "Voronoi_volume_A3": 10.3, "Bader_charge_e": -1.57}, "over_the_lowest_form_eV": {"r²SCAN": 0.51}}, {"form": "D", "N": {"height_A": 0.16, "neighbours_A": {"Si": [1.79], "Ta": [2.03, 2.07, 2.1], "W": [2.16]}, "next_atom_beyond_those_A": 2.58, "Voronoi_volume_A3": 9.3, "Bader_charge_e": -1.94}, "over_the_lowest_form_eV": {"r²SCAN": 0.65}}, {"form": "E", "N": {"height_A": 0.11, "neighbours_A": {"Si": [1.88], "Ta": [2.02, 2.08, 2.11], "W": [2.13]}, "next_atom_beyond_those_A": 2.5, "Voronoi_volume_A3": 9.5, "Bader_charge_e": -1.88}, "over_the_lowest_form_eV": {"r²SCAN": 0.7}}, {"form": "F", "N": {"height_A": 0.21, "neighbours_A": {"Ta": [2.01, 2.03, 2.06], "Si": [2.02], "W": [2.03]}, "next_atom_beyond_those_A": 2.5, "Voronoi_volume_A3": 9.5, "Bader_charge_e": -1.75}, "over_the_lowest_form_eV": {"r²SCAN": 0.73}}, {"form": "G", "N": {"height_A": 0.34, "neighbours_A": {"Si": [1.98], "Ta": [2.02, 2.08, 2.08], "W": [2.19]}, "next_atom_beyond_those_A": 2.75, "Voronoi_volume_A3": 10.3, "Bader_charge_e": -1.79}, "over_the_lowest_form_eV": {"r²SCAN": 0.83}}, {"form": "H", "N": {"height_A": 0.11, "neighbours_A": {"Si": [1.85], "Ta": [2.02, 2.08, 2.1], "W": [2.18]}, "next_atom_beyond_those_A": 2.52, "Voronoi_volume_A3": 9.5, "Bader_charge_e": -1.89}, "over_the_lowest_form_eV": {"r²SCAN": 0.87}}, {"form": "I", "N": {"height_A": 0.25, "neighbours_A": {"Si": [1.85], "Ta": [2.07, 2.08, 2.09], "W": [2.18]}, "next_atom_beyond_those_A": 2.65, "Voronoi_volume_A3": 9.8, "Bader_charge_e": -1.97}, "over_the_lowest_form_eV": {"r²SCAN": 1.12}}, {"form": "J", "N": {"height_A": 0.23, "neighbours_A": {"Si": [1.8], "Ta": [2.06, 2.06, 2.16], "W": [2.25]}, "next_atom_beyond_those_A": 2.6, "Voronoi_volume_A3": 9.8, "Bader_charge_e": -2.0}, "over_the_lowest_form_eV": {"r²SCAN": 1.18}}, {"form": "K", "N": {"height_A": 0.33, "neighbours_A": {"Si": [1.8], "Ta": [2.03, 2.05, 2.13], "W": [2.29]}, "next_atom_beyond_those_A": 2.72, "Voronoi_volume_A3": 9.8, "Bader_charge_e": -1.96}, "over_the_lowest_form_eV": {"r²SCAN": 1.26}}], "main_hops": [{"hop": 1, "between_forms": ["I", "D"], "atoms_that_move_A": [["N", 1.67]], "N_at_the_top": {"height_A": 0.32, "neighbours_A": {"Ta": [1.96, 1.96], "W": [2.07], "Si": [2.12]}, "next_atom_beyond_those_A": 2.52, "Voronoi_volume_A3": 10.1, "Bader_charge_e": -1.69}, "top_over_its_two_ends_eV": {"r²SCAN": [1.0, 1.47]}, "top_over_the_lowest_form_eV": {"r²SCAN": 2.12}}, {"hop": 2, "between_forms": ["B", "K"], "atoms_that_move_A": [["N", 1.62]], "N_at_the_top": {"height_A": 0.22, "neighbours_A": {"Si": [1.9], "Ta": [1.98, 2.01], "W": [2.13]}, "next_atom_beyond_those_A": 2.48, "Voronoi_volume_A3": 9.9, "Bader_charge_e": -1.83}, "top_over_its_two_ends_eV": {"r²SCAN": [1.8, 0.92]}, "top_over_the_lowest_form_eV": {"r²SCAN": 2.18}}, {"hop": 3, "between_forms": ["E", "J"], "atoms_that_move_A": [["N", 1.8]], "N_at_the_top": {"height_A": 0.27, "neighbours_A": {"Si": [1.77], "Ta": [1.97, 2.0]}, "next_atom_beyond_those_A": 2.59, "Voronoi_volume_A3": 10.5, "Bader_charge_e": -1.84}, "top_over_its_two_ends_eV": {"r²SCAN": [1.51, 1.03]}, "top_over_the_lowest_form_eV": {"r²SCAN": 2.2}}, {"hop": 4, "between_forms": ["A", "E"], "atoms_that_move_A": [["N", 1.97]], "N_at_the_top": {"height_A": -0.28, "neighbours_A": {"Si": [1.83, 1.86], "Ta": [2.09, 2.2], "W": [2.17]}, "next_atom_beyond_those_A": 2.92, "Voronoi_volume_A3": 9.8, "Bader_charge_e": -2.13}, "top_over_its_two_ends_eV": {"r²SCAN": [2.4, 1.7]}, "top_over_the_lowest_form_eV": {"r²SCAN": 2.4}}, {"hop": 5, "between_forms": ["A", "H"], "atoms_that_move_A": [["N", 1.98]], "N_at_the_top": {"height_A": -0.02, "neighbours_A": {"Si": [1.91, 2.03], "Ta": [2.0, 2.09], "W": [2.21]}, "next_atom_beyond_those_A": 2.75, "Voronoi_volume_A3": 9.9, "Bader_charge_e": -1.99}, "top_over_its_two_ends_eV": {"r²SCAN": [2.42, 1.56]}, "top_over_the_lowest_form_eV": {"r²SCAN": 2.42}}, {"hop": 6, "between_forms": ["C", "F"], "atoms_that_move_A": [["N", 2.02]], "N_at_the_top": {"height_A": 0.53, "neighbours_A": {"Ta": [1.91, 1.93], "W": [1.99]}, "next_atom_beyond_those_A": 2.43, "Voronoi_volume_A3": 10.9, "Bader_charge_e": -1.54}, "top_over_its_two_ends_eV": {"r²SCAN": [1.92, 1.69]}, "top_over_the_lowest_form_eV": {"r²SCAN": 2.43}}, {"hop": 7, "between_forms": ["F", "G"], "atoms_that_move_A": [["N", 1.97]], "N_at_the_top": {"height_A": 0.0, "neighbours_A": {"Si": [1.83, 2.17], "Ta": [1.99, 2.14], "W": [2.28]}, "next_atom_beyond_those_A": 2.81, "Voronoi_volume_A3": 10.2, "Bader_charge_e": -1.95}, "top_over_its_two_ends_eV": {"r²SCAN": [1.87, 1.77]}, "top_over_the_lowest_form_eV": {"r²SCAN": 2.6}}], "lowest_route_along_[-111]": {"hops_in_a_repeat": 8, "repeat_A": {"[-111]": 9.03, "the normal to [-111]": 0.0}, "highest_hop": 5, "migration_barrier_eV": {"r²SCAN": 2.42, "PBEsol": 2.27, "RPBE": 2.26}}, "lowest_route_along_the_normal_to_[-111]": {"hops_in_a_repeat": 8, "repeat_A": {"[-111]": 4.57, "the normal to [-111]": 7.85}, "highest_hop": 7, "migration_barrier_eV": {"r²SCAN": 2.6, "PBEsol": 2.44, "RPBE": 2.4}}}], "result": {"in the perfect crystal": {"migration_barrier_eV": {"r²SCAN": 0.89, "PBEsol": 0.86, "RPBE": 0.81}}, "along [-111]": {"migration_barrier_eV": {"r²SCAN": 2.42, "PBEsol": 2.27, "RPBE": 2.26}}, "along the normal to [-111]": {"migration_barrier_eV": {"r²SCAN": 2.6, "PBEsol": 2.44, "RPBE": 2.4}}, "segregation_energy_eV_negative_if_bound": {"r²SCAN": -4.47, "PBEsol": -4.14, "RPBE": -3.96}, "easiest_top_over_the_lowest_state_in_the_perfect_crystal_eV": {"r²SCAN": -2.04, "PBEsol": -1.87, "RPBE": -1.7}, "easiest_direction_less_the_perfect_crystal_eV": {"r²SCAN": 1.54, "PBEsol": 1.41, "RPBE": 1.44}, "agreement": "The methods agree on the sign. In r²SCAN, PBEsol and RPBE the migration barrier is higher along the interface. They span 0.13 eV, or 8% of the largest.", "with_the_segregation_energy_counted": {"about": "That difference plus the segregation energy is the change in the activation energy of the flux that this defect carries, while it's dilute and in equilibrium with the perfect crystal. A strongly bound one soon fills its sites, and then gains less. Another defect may carry more.", "easiest_direction_less_the_perfect_crystal_eV": {"r²SCAN": -2.93, "PBEsol": -2.73, "RPBE": -2.51}, "agreement": "The methods agree on the sign. In r²SCAN, PBEsol and RPBE that flux has a lower activation energy along the interface. They span 0.42 eV, or 14% of the largest."}, "log10_rates": {"about": "The common logarithm of (kT/h) exp(−E/kT), per second, with that migration barrier as E. The prefactor is assumed, and entropies and correlation are left out, so it may be off by a few powers of ten. It's for a defect that is already there.", "at_100_C": {"easiest direction": {"r²SCAN": -19.8, "PBEsol": -17.8, "RPBE": -17.6, "spread": 2.2}, "perfect crystal": {"r²SCAN": 0.9, "PBEsol": 1.3, "RPBE": 2.0, "spread": 1.1}}, "at_400_C": {"easiest direction": {"r²SCAN": -5.0, "PBEsol": -3.8, "RPBE": -3.8, "spread": 1.2}, "perfect crystal": {"r²SCAN": 6.5, "PBEsol": 6.7, "RPBE": 7.1, "spread": 0.6}}}}, "structures": {"of": "N as an interstitial, at the interface, relaxed in r²SCAN", "cell_A": [[9.0291, 0.0, 0.0], [4.4596, 7.8509, 0.0], [-0.1231, 0.2119, 24.719]], "interface_at_z_A": 12.36, "symbols": "W Si Si W Si Si W Si Si W Si Si N N N N N N N N N Ta Ta Ta Ta Ta Ta Ta Ta Ta W Si Si W Si Si W Si Si W Si Si W Si Si W Si Si W Si Si W Si Si W Si Si W Si Si W Si Si W Si Si W Si Si W Si Si W Si Si W Si Si W Si Si W Si Si W Si Si W Si Si Ta Ta Ta Ta Ta Ta Ta Ta Ta N N N N N N N N N Ta Ta Ta Ta Ta Ta Ta Ta Ta N N N N N N N N N Ta Ta Ta Ta Ta Ta Ta Ta Ta N", "lowest_form_A": [[1.06, 0.37, 24.56], [3.44, 1.45, 0.03], [10.17, 2.92, 24.44], [5.57, 0.4, 24.54], [7.84, 1.64, 24.46], [5.56, 3.06, 24.4], [3.32, 4.34, 24.53], [5.63, 5.58, 24.29], [12.51, 6.7, 0.02], [7.97, 4.25, 24.55], [10.13, 5.7, 24.45], [7.74, 6.95, 24.43], [7.55, 7.92, 20.69], [5.98, 5.33, 20.61], [4.56, 2.67, 20.68], [4.52, 7.92, 20.72], [3.02, 5.29, 20.72], [1.55, 2.69, 20.7], [10.52, 7.92, 20.73], [9.03, 5.28, 20.68], [7.56, 2.7, 20.68], [9.04, 6.99, 22.15], [7.42, 4.5, 22.04], [6.11, 1.78, 22.13], [6.05, 7.07, 22.1], [4.52, 4.4, 22.07], [3.1, 1.82, 22.22], [12.05, 7.01, 22.23], [10.51, 4.35, 22.18], [9.1, 1.89, 22.15], [6.84, 6.07, 2.07], [9.07, 7.39, 2.06], [2.33, 0.83, 2.12], [11.33, 6.08, 2.09], [4.58, 7.39, 2.12], [6.86, 0.85, 2.06], [4.61, 2.17, 2.08], [6.86, 3.47, 2.02], [4.59, 4.77, 2.04], [9.12, 2.14, 2.08], [2.33, 3.47, 2.06], [9.1, 4.77, 2.05], [7.97, 4.14, 4.34], [10.22, 5.45, 4.36], [7.94, 6.74, 4.33], [3.46, 4.14, 4.34], [5.72, 5.44, 4.33], [12.45, 6.74, 4.35], [5.74, 0.21, 4.34], [8.0, 1.53, 4.34], [5.72, 2.83, 4.35], [1.23, 0.2, 4.36], [3.49, 1.53, 4.35], [10.22, 2.82, 4.34], [9.11, 2.19, 6.61], [2.34, 3.5, 6.6], [9.09, 4.8, 6.62], [4.6, 2.19, 6.61], [6.86, 3.5, 6.62], [4.57, 4.8, 6.6], [11.34, 6.12, 6.62], [4.57, 7.43, 6.62], [6.86, 0.88, 6.61], [6.83, 6.12, 6.6], [9.09, 7.43, 6.61], [2.34, 0.88, 6.63], [1.23, 0.26, 8.87], [3.47, 1.56, 8.87], [10.23, 2.87, 8.9], [5.76, 0.24, 8.9], [8.0, 1.57, 8.93], [5.72, 2.86, 8.88], [3.44, 4.16, 8.86], [5.72, 5.5, 8.84], [12.47, 6.79, 8.91], [7.96, 4.18, 8.87], [10.22, 5.48, 8.91], [7.94, 6.77, 8.85], [6.8, 6.14, 11.1], [9.01, 7.48, 11.01], [2.24, 0.84, 11.16], [11.35, 6.13, 11.14], [4.55, 7.47, 11.44], [7.0, 0.84, 11.22], [4.59, 2.24, 11.09], [6.76, 3.55, 11.21], [4.58, 4.88, 10.94], [9.12, 2.35, 11.14], [2.42, 3.54, 11.24], [9.05, 4.92, 11.27], [9.06, 6.82, 13.49], [7.61, 4.4, 13.55], [6.12, 1.91, 13.48], [6.06, 7.04, 13.59], [4.5, 4.45, 13.46], [2.93, 1.89, 13.47], [11.99, 7.03, 13.62], [10.47, 4.4, 13.54], [9.06, 1.65, 13.66], [7.51, 7.89, 15.0], [6.02, 5.28, 14.97], [4.54, 2.67, 14.95], [4.5, 7.84, 15.07], [3.01, 5.27, 14.98], [1.5, 2.66, 15.03], [10.52, 7.88, 15.01], [9.05, 5.24, 15.05], [7.57, 2.65, 15.03], [9.02, 7.02, 16.4], [7.54, 4.4, 16.41], [6.05, 1.79, 16.39], [6.02, 7.02, 16.42], [4.53, 4.4, 16.38], [3.04, 1.79, 16.39], [12.03, 7.02, 16.44], [10.55, 4.39, 16.42], [9.06, 1.78, 16.45], [7.52, 7.91, 17.84], [6.02, 5.28, 17.82], [4.54, 2.66, 17.83], [4.5, 7.9, 17.87], [3.02, 5.28, 17.85], [1.54, 2.66, 17.86], [10.52, 7.9, 17.85], [9.04, 5.28, 17.84], [7.55, 2.66, 17.85], [9.03, 7.03, 19.28], [7.53, 4.42, 19.25], [6.06, 1.8, 19.27], [6.01, 7.04, 19.26], [4.52, 4.42, 19.24], [3.05, 1.8, 19.28], [12.04, 7.04, 19.31], [10.55, 4.42, 19.29], [9.06, 1.8, 19.3], [4.54, 0.84, 12.67]], "top_of_the_easiest_route_A": [[1.06, 0.37, 24.56], [3.44, 1.45, 0.03], [10.17, 2.92, 24.44], [5.57, 0.4, 24.54], [7.84, 1.64, 24.46], [5.56, 3.06, 24.4], [3.32, 4.34, 24.53], [5.63, 5.58, 24.29], [12.51, 6.7, 0.02], [7.97, 4.25, 24.55], [10.13, 5.7, 24.45], [7.74, 6.95, 24.43], [7.55, 7.92, 20.69], [5.98, 5.33, 20.61], [4.56, 2.67, 20.68], [4.52, 7.92, 20.72], [3.02, 5.29, 20.72], [1.55, 2.69, 20.7], [10.52, 7.92, 20.73], [9.03, 5.28, 20.68], [7.56, 2.7, 20.68], [9.04, 6.99, 22.15], [7.42, 4.5, 22.04], [6.11, 1.78, 22.13], [6.05, 7.07, 22.1], [4.52, 4.4, 22.07], [3.1, 1.82, 22.22], [12.05, 7.01, 22.23], [10.51, 4.35, 22.18], [9.1, 1.89, 22.15], [6.85, 6.06, 2.06], [9.09, 7.37, 2.06], [2.34, 0.82, 2.12], [11.35, 6.06, 2.09], [4.6, 7.38, 2.12], [6.87, 0.84, 2.05], [4.62, 2.15, 2.07], [6.88, 3.45, 2.02], [4.61, 4.76, 2.04], [9.13, 2.13, 2.08], [2.35, 3.45, 2.06], [9.11, 4.75, 2.04], [8.0, 4.11, 4.33], [10.25, 5.42, 4.35], [7.97, 6.71, 4.32], [3.49, 4.11, 4.33], [5.74, 5.41, 4.32], [12.48, 6.72, 4.34], [5.77, 0.18, 4.33], [8.03, 1.5, 4.33], [5.75, 2.8, 4.34], [1.26, 0.18, 4.35], [3.52, 1.5, 4.34], [10.25, 2.79, 4.32], [9.16, 2.15, 6.59], [2.38, 3.46, 6.59], [9.13, 4.75, 6.61], [4.64, 2.14, 6.6], [6.9, 3.46, 6.6], [4.61, 4.76, 6.59], [11.38, 6.08, 6.6], [4.61, 7.39, 6.61], [6.91, 0.84, 6.58], [6.87, 6.07, 6.58], [9.13, 7.39, 6.59], [2.38, 0.84, 6.62], [1.29, 0.2, 8.87], [3.52, 1.5, 8.86], [10.3, 2.82, 8.9], [5.82, 0.19, 8.86], [8.07, 1.52, 8.87], [5.77, 2.81, 8.86], [3.5, 4.12, 8.83], [5.78, 5.44, 8.83], [12.53, 6.74, 8.89], [8.02, 4.11, 8.86], [10.28, 5.41, 8.88], [7.98, 6.71, 8.81], [6.87, 6.07, 11.07], [9.09, 7.35, 10.92], [2.4, 0.75, 11.22], [11.44, 6.0, 11.11], [4.6, 7.41, 11.42], [7.02, 0.8, 11.09], [4.66, 2.15, 11.07], [6.86, 3.44, 11.23], [4.67, 4.79, 10.94], [9.2, 2.26, 11.1], [2.49, 3.44, 11.22], [9.09, 4.85, 11.26], [8.96, 6.93, 13.54], [7.59, 4.4, 13.54], [5.96, 1.96, 13.6], [6.04, 7.05, 13.59], [4.45, 4.46, 13.46], [2.89, 1.85, 13.52], [11.96, 7.06, 13.62], [10.45, 4.42, 13.5], [8.99, 1.67, 13.64], [7.5, 7.91, 15.0], [6.0, 5.3, 14.98], [4.5, 2.69, 14.99], [4.47, 7.85, 15.06], [2.98, 5.3, 14.98], [1.47, 2.68, 15.02], [10.48, 7.91, 15.04], [9.04, 5.27, 15.02], [7.53, 2.67, 15.04], [9.0, 7.04, 16.42], [7.51, 4.42, 16.4], [6.03, 1.8, 16.43], [5.99, 7.03, 16.43], [4.5, 4.42, 16.39], [3.02, 1.8, 16.41], [12.01, 7.03, 16.44], [10.53, 4.41, 16.41], [9.03, 1.8, 16.45], [7.51, 7.92, 17.85], [6.0, 5.29, 17.83], [4.52, 2.68, 17.84], [4.48, 7.91, 17.87], [3.0, 5.3, 17.85], [1.52, 2.68, 17.86], [10.51, 7.91, 17.86], [9.02, 5.3, 17.84], [7.54, 2.68, 17.86], [9.02, 7.04, 19.28], [7.52, 4.43, 19.25], [6.05, 1.81, 19.28], [6.0, 7.05, 19.27], [4.51, 4.43, 19.25], [3.04, 1.81, 19.29], [12.03, 7.04, 19.31], [10.54, 4.43, 19.29], [9.06, 1.81, 19.3], [5.44, 0.51, 12.34]]}, "run_times": ["search for forms and paths on the learned potential PET-MAD (136 atoms): 1,896 s on 16 vCPUs (AMD EPYC).", "r²SCAN relaxations of forms, paths and saddles in the DFT code, 13 runs (136 atoms): 17 to 228 s each on one H100.", "force constants on the learned potential PET-MAD, from which DFT's optimiser starts, 10 runs (136 atoms): 43 to 192 s each on 8 vCPUs (AMD EPYC, Intel Xeon).", "search for forms and paths on the learned potential PET-MAD, 13 runs (82 to 136 atoms): 3 to 1,713 s each on 8 vCPUs (AMD EPYC, Intel Xeon).", "r²SCAN single point, with a search for lower electronic states, in the DFT code, 20 runs (136 to 433 atoms): 41 to 108 s each on one H100.", "PBEsol stresses of the perfect crystal, for its lattice, in the DFT code (3 atoms): 22 s on 16 vCPUs (AMD EPYC).", "PBEsol single point, with a search for lower electronic states, in the DFT code, 6 runs (136 to 433 atoms): 23 to 41 s each on one H100.", "RPBE stresses of the perfect crystal, for its lattice, in the DFT code (3 atoms): 25 s on 16 vCPUs (AMD EPYC).", "RPBE single point, with a search for lower electronic states, in the DFT code, 6 runs (136 to 433 atoms): 26 to 43 s each on one H100.", "r²SCAN single point, with a search for lower electronic states, in the DFT code (135 atoms): 44 s on one H200.", "PBEsol single point, with a search for lower electronic states, in the DFT code (135 atoms): 30 s on one H200.", "RPBE single point, with a search for lower electronic states, in the DFT code (135 atoms): 28 s on one H200.", "r²SCAN relaxations of forms, paths and saddles in the DFT code, 5 runs (82 atoms): 167 to 611 s each on 8 vCPUs (AMD EPYC, Intel Xeon).", "r²SCAN single point, with a search for lower electronic states, in the DFT code, 8 runs (81 to 82 atoms): 313 to 1,360 s each on 8 vCPUs (AMD EPYC, Intel Xeon).", "PBEsol single point, with a search for lower electronic states, in the DFT code, 4 runs (81 to 82 atoms): 125 to 681 s each on 8 vCPUs (AMD EPYC, Intel Xeon).", "RPBE single point, with a search for lower electronic states, in the DFT code, 4 runs (81 to 82 atoms): 126 to 342 s each on 8 vCPUs (AMD EPYC, Intel Xeon).", "r²SCAN relaxation (82 atoms): 91 s on 8 vCPUs (AMD EPYC).", "r²SCAN relaxation (433 atoms): 19 s on one H100."]}